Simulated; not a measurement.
{"property": "wetting of a surface by a metal: the energies of its first pseudomorphic layers", "metal": "Au", "substrate": "Ag(111)", "series": ["Whole layers on Ag(111), by the metal", "Whole layers of Au, by the substrate"], "slab": "The slab was cut from the bulk crystal, and its lowest 2 atoms are held. Its cell has 8 atoms.", "method": "Plane-wave PAW DFT, with a dipole correction, a 17×17 k-mesh and 0.15 eV of Gaussian smearing, from which the energies are extrapolated to none. r²SCAN+rVV10 (cutoff 450 eV) chose the structures. PBEsol (420 eV), rev-vdW-DF2 (420 eV) and RPBE (420 eV) relaxed those again wherever they give a value, with no wider search. Each of these has its own lattice constant. In the DFT code each final energy had a search for lower electronic states with collinear spins, which doesn't try every magnetic order. There is no spin–orbit, zero-point or thermal term, and no vibrations were calculated. The free atom is in each method's lowest state, which needn't be the real atom's.", "search": "Each layer has one atom in the face's smallest cell. It was relaxed from each deep hollow of the best stack so far. Each method then relaxed the best again from a shifted start with no symmetry, while the other places may be saddles. The buried layer began as the first, with its atom and the substrate's top one swapped. The face's smallest cell allows nothing with a longer period, such as a slightly denser or looser layer, a dislocation, a ripple, or an alloy or antiferromagnetic order within a layer, any of which could lie lower. The clean face is unreconstructed too, which favours wetting where the real one reconstructs.", "definitions": "A layer's energy is the best stack's with it less the best without it, for each atom, over the unstrained bulk metal. If the first is negative, a whole layer is lower than large islands on this bare surface, so the metal wets it in equilibrium. If it's positive, this pseudomorphic layer alone doesn't wet.", "known_errors": "This method missed our own mark against measurements. In r²SCAN+rVV10 the first layer's sign gave the observed growth in 29 of 35 pairs, and wrongly said 'wets' in 1 and 'does not wet' in 5, while guessing that metals alone are wetted gets 29. Most of the latter misses are cobalt's. Real growth needn't be in equilibrium, and no nitride or carbide was among those pairs. On twelve of their own faces, metals' layers, which should be zero, were within 0.04 eV of it (about 1% of their cohesive energies). The smallest cell can hold a layer that isn't stable. Growing a stack layer by layer can miss a lower one. ", "layers'_energies_over_the_bulk_metal_eV": {"layer 1": {"r²SCAN+rVV10": -0.15, "PBEsol": -0.15, "rev-vdW-DF2": -0.13, "RPBE": -0.13}, "layer 2": {"r²SCAN+rVV10": 0.05, "PBEsol": 0.04, "rev-vdW-DF2": 0.04, "RPBE": 0.04}, "layer 3": {"r²SCAN+rVV10": 0.05, "PBEsol": 0.03, "rev-vdW-DF2": 0.04, "RPBE": 0.04}}, "agreement_on_the_sign": {"layer 1": "all 4 methods agree", "layer 2": "too close to tell, as a value is within 0.04 eV of zero", "layer 3": "too close to tell, as a value is within 0.04 eV of zero"}, "first_layer's_change_of_the_surface_energy_J_per_m2": {"r²SCAN+rVV10": -0.35, "PBEsol": -0.34, "rev-vdW-DF2": -0.29, "RPBE": -0.28}, "first_layer's_binding_against_free_atoms_eV": {"r²SCAN+rVV10": 3.97, "PBEsol": 3.88, "rev-vdW-DF2": 3.5, "RPBE": 2.59}, "first_layer_buried_under_the_substrate's_top_layer_over_lying_on_it_eV": {"r²SCAN+rVV10": 0.05, "PBEsol": 0.05, "rev-vdW-DF2": 0.04, "RPBE": 0.05}, "free_atom's_unpaired_electrons": {"r²SCAN+rVV10": 1.0, "PBEsol": 1.0, "rev-vdW-DF2": 1.0, "RPBE": 1.0}, "bulk_metal_cohesive_energy_eV": {"r²SCAN+rVV10": 3.82, "PBEsol": 3.73, "rev-vdW-DF2": 3.37, "RPBE": 2.46}, "in_r²SCAN+rVV10": {"surface_cell_ang": [[2.883, 0.0], [1.441, 2.497]], "bulk_metal": "fcc, with a = 4.101 Å", "principal_strains_of_the_layers_percent": {"against its own fcc (111)": [-0.6, -0.6]}, "clean_slab": {"work_function_eV": 4.48}, "with 1 layer": {"neighbours_beneath_from_the_first_layer_up": ["3 Ag at 2.90 Å, and straight above Ag at a depth of 7.06 Å"], "top_layer's_other_places_over_this_one_eV": {"3 Ag at 2.90 Å, and straight above Ag at a depth of 4.72 Å": 0.01}, "bader_charges_from_the_first_layer_up_e": [-0.11], "Hirshfeld_moments_from_the_first_layer_up_muB": [0.0], "top_layer's_d_band_centre_within_-10_to_8_eV_of_the_Fermi_level_eV": -3.77, "work_function_eV": 4.98, "atoms_ang": ["Ag 1.441 0.832 2.000", "Ag 2.883 1.664 4.354", "Ag 0.002 0.001 6.706", "Ag 1.446 0.835 9.056", "Ag 2.889 1.668 11.411", "Ag 0.008 0.004 13.767", "Ag 1.450 0.837 16.122", "Ag 2.892 1.670 18.460", "Au 4.334 2.502 20.830"]}, "with 2 layers": {"neighbours_beneath_from_the_first_layer_up": ["3 Ag at 2.88 Å, and straight above Ag at a depth of 7.07 Å", "3 Au at 2.97 Å, and straight above Ag at a depth of 7.17 Å"], "top_layer's_other_places_over_this_one_eV": {"3 Au at 2.98 Å, and straight above Ag at a depth of 4.83 Å": 0.01}, "bader_charges_from_the_first_layer_up_e": [-0.07, -0.04], "Hirshfeld_moments_from_the_first_layer_up_muB": [0.0, 0.0], "top_layer's_d_band_centre_within_-10_to_8_eV_of_the_Fermi_level_eV": -3.57, "work_function_eV": 5.3, "atoms_ang": ["Ag 1.441 0.832 2.000", "Ag 2.883 1.664 4.354", "Ag -0.001 0.006 6.708", "Ag 1.440 0.844 9.073", "Ag 2.881 1.682 11.431", "Ag -0.001 0.023 13.800", "Ag 1.442 0.859 16.161", "Ag 2.886 1.695 18.514", "Au 4.330 2.530 20.868", "Au 5.774 3.363 23.327"]}, "with 3 layers": {"neighbours_beneath_from_the_first_layer_up": ["3 Ag at 2.89 Å, and straight above Ag at a depth of 7.07 Å", "3 Au at 2.92 Å, and straight above Ag at a depth of 7.11 Å", "2 Au at 2.93 Å and 1 Au at 2.94 Å, and straight above Ag at a depth of 7.18 Å"], "top_layer's_other_places_over_this_one_eV": {"3 Au at 2.95 Å, and straight above Au at a depth of 4.84 Å": 0.01}, "bader_charges_from_the_first_layer_up_e": [-0.08, 0.02, -0.03], "Hirshfeld_moments_from_the_first_layer_up_muB": [0.0, 0.0, 0.0], "top_layer's_d_band_centre_within_-10_to_8_eV_of_the_Fermi_level_eV": -3.62, "work_function_eV": 5.26, "atoms_ang": ["Ag 1.441 0.832 2.000", "Ag 2.883 1.664 4.354", "Ag -0.001 0.000 6.706", "Ag 1.440 0.831 9.061", "Ag 2.880 1.663 11.418", "Ag -0.004 -0.002 13.774", "Ag 1.436 0.830 16.132", "Ag 2.877 1.662 18.480", "Au 4.317 2.494 20.843", "Au 5.757 3.326 23.245", "Au 7.198 4.158 25.662"]}, "with the buried layer": {"top_atoms_ang": ["Ag 0.010 0.006 13.765", "Ag 1.453 0.839 16.105", "Au 2.895 1.672 18.481", "Ag 4.337 2.504 20.864"]}}, "run_times": ["r²SCAN+rVV10 relaxation of a bulk metal in the DFT code, 2 runs (1 atoms): 8 s each on 8 vCPUs (AMD EPYC).", "r²SCAN+rVV10 relaxation of a clean slab (8 atoms): 63 s on 16 vCPUs (AMD EPYC).", "r²SCAN+rVV10 relaxation of whole layers, with the search for lower states, in the DFT code, 8 runs (9 to 11 atoms): 165 to 392 s each on 8 vCPUs (AMD EPYC).", "r²SCAN+rVV10 relaxation of whole layers from a shifted start, with no symmetry, in the DFT code, 4 runs (9 to 11 atoms): 84 to 259 s each on 8 vCPUs (AMD EPYC).", "PBEsol relaxation of a bulk metal in the DFT code, 2 runs (1 atoms): 7 to 8 s each on 8 vCPUs (AMD EPYC).", "PBEsol relaxation of a clean slab (8 atoms): 5 s on 16 vCPUs (AMD EPYC).", "PBEsol relaxation of whole layers, with the search for lower states, in the DFT code, 4 runs (9 to 11 atoms): 86 to 118 s each on 8 vCPUs (AMD EPYC).", "PBEsol relaxation of whole layers from a shifted start, with no symmetry, in the DFT code, 4 runs (9 to 11 atoms): 52 to 192 s each on 8 vCPUs (AMD EPYC).", "rev-vdW-DF2 relaxation of a bulk metal in the DFT code, 2 runs (1 atoms): 6 to 7 s each on 8 vCPUs (AMD EPYC).", "rev-vdW-DF2 relaxation of a clean slab (8 atoms): 5 s on 16 vCPUs (AMD EPYC).", "rev-vdW-DF2 relaxation of whole layers, with the search for lower states, in the DFT code, 4 runs (9 to 11 atoms): 68 to 165 s each on 8 vCPUs (AMD EPYC).", "rev-vdW-DF2 relaxation of whole layers from a shifted start, with no symmetry, in the DFT code, 4 runs (9 to 11 atoms): 44 to 126 s each on 8 vCPUs (AMD EPYC).", "RPBE relaxation of a bulk metal in the DFT code, 2 runs (1 atoms): 7 to 8 s each on 8 vCPUs (AMD EPYC).", "RPBE relaxation of a clean slab (8 atoms): 5 s on 16 vCPUs (AMD EPYC).", "RPBE relaxation of whole layers, with the search for lower states, in the DFT code, 4 runs (9 to 11 atoms): 100 to 197 s each on 8 vCPUs (AMD EPYC).", "RPBE relaxation of whole layers from a shifted start, with no symmetry, in the DFT code, 4 runs (9 to 11 atoms): 47 to 136 s each on 8 vCPUs (AMD EPYC).", "r²SCAN+rVV10 single point of a clean slab, with the search for lower states, in the DFT code (8 atoms): 64 s on 16 vCPUs (AMD EPYC).", "r²SCAN+rVV10 states of a free atom in the DFT code (1 atoms): 21 s on 8 vCPUs (AMD EPYC).", "PBEsol single point of a clean slab, with the search for lower states, in the DFT code (8 atoms): 34 s on 16 vCPUs (AMD EPYC).", "PBEsol states of a free atom in the DFT code (1 atoms): 10 s on 8 vCPUs (AMD EPYC).", "rev-vdW-DF2 single point of a clean slab, with the search for lower states, in the DFT code (8 atoms): 40 s on 16 vCPUs (AMD EPYC).", "rev-vdW-DF2 states of a free atom in the DFT code (1 atoms): 17 s on 8 vCPUs (AMD EPYC).", "RPBE single point of a clean slab, with the search for lower states, in the DFT code (8 atoms): 42 s on 16 vCPUs (AMD EPYC).", "RPBE states of a free atom in the DFT code (1 atoms): 9 s on 8 vCPUs (AMD EPYC)."]}